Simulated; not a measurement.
{"formula": "Ba2Cu5Al5", "space_group": "Amm2", "property": "plasma frequency and Fermi velocity", "method": {"name": "r²SCAN", "program": "The DFT code and BoltzTraP2 26.3.1", "known_error": "In our tests on 28 metals, its plasma frequencies missed the measured ones by 13% in the median and were mostly too high, most of all in the magnets Fe and FeSn, at 1.7 and 2.6 times the measured."}, "notes": ["BoltzTraP2 interpolated the bands from 999 irreducible k-points. The sums over the Fermi surface are at 300 K, without spin–orbit coupling. The plasma frequency is Drude's, unscreened. All electrons are taken to have one mean free path λ, which isn't calculated. Correlations that make electrons heavier are left out."], "values": {"plasma_frequency_eV": 2.74, "rms_fermi_velocity_1e5_m_per_s": 4.16, "resistivity_times_mean_free_path_1e-16_ohm_m2": 29.0, "lowest_plasma_frequency_eV": 2.6, "highest_plasma_frequency_eV": 2.82, "resistivity_times_mean_free_path_along_best_axis_1e-16_ohm_m2": 27.8, "resistivity_times_mean_free_path_along_worst_axis_1e-16_ohm_m2": 31.1}, "structure": {"cell": {"a": 5.305, "b": 10.733, "c": 8.054}, "sites": [["Ba", "2a", 0, 0, 0], ["Ba", "2b", 0.5, 0, 0.323], ["Cu", "2a", 0, 0, 0.5859], ["Cu", "4d", 0, 0.2029, 0.3797], ["Cu", "4e", 0.5, 0.2004, 0.9178], ["Al", "2b", 0.5, 0, 0.7523], ["Al", "8f", 0.2469, 0.2018, 0.6467]], "relaxed_in": "r²SCAN", "starting_structure": "a guess, made by putting other elements into another crystal's structure, and relaxing or resizing it with learned potentials"}, "ground_state": {"method": "r²SCAN", "program": "dft", "energy_above_hull_meV_per_atom": 21, "magnetic_order": "none"}, "notes_on_the_results": {"notes": ["The plasma frequency is 2.82 eV along a, 2.80 along c and 2.60 along b, with a root mean square of 2.74. On their own k-mesh, these sums have 0.32 states per eV and atom at the Fermi level.", "The resistivity times λ is 27.8 × 10⁻¹⁶ Ω m² along c, 28.4 along a and 31.1 along b, with a harmonic mean of 29.0."]}, "run_times": {"this_property": ["r²SCAN single point with band energies, 7 runs (12 atoms, 192 k-points): from 11 s (bands at 58 k-points) to 54 s (bands at 999 k-points) on 16 vCPUs (AMD EPYC), summing to 3.9 min.", "BoltzTraP2, band interpolation and Boltzmann transport, 4 runs (12 atoms, 5 bands): from 3 s (58 irreducible k-points) to 6 s (999 irreducible k-points) on 4 vCPUs (Intel Xeon), summing to 15 s.", "Together these used 63 vCPU-minutes."]}}